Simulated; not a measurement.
{"series": "Adsorption of the methylchlorosilanes on fluorinated monoclinic HfO₂(-111), with 18.3 F per nm²", "what_changes": "the number of Cl", "about": "These values are gathered from the members' own records, and the series may have further members that aren't given here. A pair of members is compared in the methods that have both. The methods disagree on it if two put it in opposite orders, each by more than any stated margin, and it's otherwise too close to tell if one is within that margin. Signs are counted likewise. A percentage is null where the mean size is within the margin. Agreement between methods doesn't show that they're right.", "quantities": [{"quantity": "adsorption energy, in eV", "methods_and_checks": ["Plane-wave PAW DFT, with one adsorbate in a periodic slab's cell. A learned potential proposed the poses, r²SCAN+rVV10 relaxed the best, and the other functionals took its lowest structure, which they relaxed again on metals and left as it was elsewhere, so another form may be lower in them. Each value is for the lowest structure found in which the adsorbate stays whole, counted from the clean slab and the free adsorbate, and is negative for binding. A member that reacted in every start, or in effect in its lowest structure, is missing. Reactions weren't searched for and no barrier was calculated, so a member with no remark on a lower product may be only metastable too. Members can also differ in their cell, as each one's coverage shows, and unlike surfaces in their slab's thickness and in how fully they're ended."], "members": [{"member": "SiMe4", "note": "0.8 per nm²; H partly bonded to the surface's Hf at 2.69 Å, with 1 Hf–F bond of the slab opened; counted from a metastable form of the clean slab; its class is unchecked against measurements", "r²SCAN+rVV10": -0.43, "rev-vdW-DF2": -0.31, "RPBE-D3": -0.37, "HSE06-D3": -0.55, "ωB97M-V": -0.44}, {"member": "SiMe3Cl", "note": "0.8 per nm²; Cl bonded to the surface's Hf at 2.65 Å, with 3 Hf–O and 6 Hf–F bonds of the slab opened; counted from a metastable form of the clean slab; its class is unchecked against measurements", "r²SCAN+rVV10": -0.69, "rev-vdW-DF2": -0.73, "RPBE-D3": -0.98, "HSE06-D3": -0.93, "ωB97M-V": -0.76}, {"member": "SiMe2Cl2", "note": "0.8 per nm²; Cl partly bonded to the surface's Hf at 3.26 Å; counted from a metastable form of the clean slab; its class is unchecked against measurements", "r²SCAN+rVV10": -0.58, "rev-vdW-DF2": -0.44, "RPBE-D3": -0.37, "HSE06-D3": -0.68, "ωB97M-V": -0.64}, {"member": "SiMeCl3", "note": "0.8 per nm²; no bond to the surface; counted from a metastable form of the clean slab; its class is unchecked against measurements", "r²SCAN+rVV10": -0.53, "rev-vdW-DF2": -0.41, "RPBE-D3": -0.41, "HSE06-D3": -0.64, "ωB97M-V": -0.57}, {"member": "SiCl4", "note": "0.8 per nm²; no bond to the surface; counted from a metastable form of the clean slab; its class is unchecked against measurements", "r²SCAN+rVV10": -0.46, "rev-vdW-DF2": -0.35, "RPBE-D3": -0.37, "HSE06-D3": -0.58, "ωB97M-V": -0.5}], "agreement": {"margin": 0.05, "all methods": {"on_each_member's_sign": {"agree": 5, "disagree": 0}, "on_each_pair's_order": {"agree": 4, "disagree": 0, "too_close_to_tell": 6}}, "rev-vdW-DF2 against r²SCAN+rVV10": {"on_each_member's_sign": {"agree": 5, "disagree": 0}, "on_each_pair's_order": {"agree": 8, "disagree": 0, "too_close_to_tell": 2}, "mean_difference": 0.09, "mean_absolute_difference_as_percent_of_the_mean_size": 19.7, "mean_absolute_difference_in_changes_between_members_as_percent_of_their_mean_size": 57.8}, "RPBE-D3 against r²SCAN+rVV10": {"on_each_member's_sign": {"agree": 5, "disagree": 0}, "on_each_pair's_order": {"agree": 4, "disagree": 0, "too_close_to_tell": 6}, "mean_difference": 0.038, "mean_absolute_difference_as_percent_of_the_mean_size": 28.6, "mean_absolute_difference_in_changes_between_members_as_percent_of_their_mean_size": 165.6}, "HSE06-D3 against r²SCAN+rVV10": {"on_each_member's_sign": {"agree": 5, "disagree": 0}, "on_each_pair's_order": {"agree": 8, "disagree": 0, "too_close_to_tell": 2}, "mean_difference": -0.138, "mean_absolute_difference_as_percent_of_the_mean_size": 25.7, "mean_absolute_difference_in_changes_between_members_as_percent_of_their_mean_size": 45.3}, "ωB97M-V against r²SCAN+rVV10": {"on_each_member's_sign": {"agree": 5, "disagree": 0}, "on_each_pair's_order": {"agree": 8, "disagree": 0, "too_close_to_tell": 2}, "mean_difference": -0.044, "mean_absolute_difference_as_percent_of_the_mean_size": 8.2, "mean_absolute_difference_in_changes_between_members_as_percent_of_their_mean_size": 21.9}}}]}